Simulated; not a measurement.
{"formula": "Mn3Rh5", "space_group": "Amm2", "property": "orbital make-up of the electronic states", "method": {"name": "r²SCAN, with Löwdin's projections of the states", "program": "our DFT code", "known_error": "In our tests on 61 crystals, our DFT code and VASP agreed within 0.05 eV on a centre and 1 point on a share nine times in ten, but another choice of orbitals often changes a share by 10 to 60% of itself, and typically moves a centre by 0.1 eV, or by 0.3 for an early metal's d and 0.7 for a metal's p."}, "notes": ["Our DFT code projects the states on free atoms' orbitals, made orthogonal by Löwdin's method, and our own script averages over energy, so counts and shares are approximate.", "A shell's centre is the mean energy of the middle 80% of its filled states, over all its element's atoms, and its marks are the means around their 10% and 90% points. Its count includes its share of the bonds, so a formally empty shell has one too.", "Energies are from the Fermi level, and states are counted down to −12 eV. A shell may have gaps between its marks, so its centre is a mean and needn't be a level. Weight in a distant band can pull a mark far out, and the centre too.", "Densities of states are of both spins, and are converged to about 5%, except beside narrow peaks and in dips. Those at the Fermi level are averaged over about 0.1 eV, so beside a steep edge they take in its tail.", "The rest of the states lies in shells that aren't named, such as most elements' outer s, or in no orbital, as between the atoms. Most metals' empty p shells aren't projected on, so their neighbours' counts and shares take in part of that weight.", "The remaining notes are on the crystal's structure and ground state.", "r²SCAN can give a metal moments that are too large, or that the real one lacks, and can choose the wrong order.", "r²SCAN's large moments on Mn made several metals' volumes over 5% too large in our tests."], "values": {"filled_shells": {"Mn 3d": {"electrons_per_atom": 5.5, "centre_eV": -3.06, "lower_mark_eV": -4.9, "upper_mark_eV": -1.0}, "Rh 4d": {"electrons_per_atom": 8.3, "centre_eV": -2.85, "lower_mark_eV": -5.1, "upper_mark_eV": -0.7}}, "states_at_the_fermi_level_per_eV_per_atom": 1.16, "mean_states_per_eV_per_atom_in_ranges_from_the_fermi_level": {"−1.5 to 0 eV": 1.13, "−0.3 to 0 eV": 1.16, "0 to 0.3 eV": 1.03, "0 to 1.5 eV": 0.63}, "shares_at_the_fermi_level_percent": {"Rh 4d": 72, "Mn 3d": 19, "the rest": 9}, "states_at_the_fermi_level_per_eV_per_atom_of_its_element": {"Mn 3d": 0.6, "Rh 4d": 1.33}}, "structure": {"cell": {"a": 4.328, "b": 5.498, "c": 9.262}, "sites": [["Mn", "2a", 0, 0, 0.004], ["Mn", "2a", 0, 0, 0.5], ["Mn", "2b", 0.5, 0, 0.6792], ["Rh", "2b", 0.5, 0, 0.1762], ["Rh", "4d", 0, 0.2495, 0.7523], ["Rh", "4e", 0.5, 0.2508, 0.4271]], "relaxed_in": "r²SCAN", "starting_structure": "a guess, made by putting other elements into another crystal's structure, and relaxing or resizing it with learned potentials"}, "ground_state": {"method": "r²SCAN", "program": "our DFT code", "energy_above_hull_meV_per_atom": 40, "magnetic_order": "ferrimagnetic"}, "notes_on_the_results": {"notes": ["Within 1.5 eV of the Fermi level the density of states, per eV and atom and averaged over about 0.1 eV, is highest (1.47) at the lower end of that range. Within 1.5 eV of the Fermi level it is lowest (0.22) at +1.00 eV."]}, "run_times": {"this_property": ["Our DFT code, r²SCAN single point with density of states (8 atoms, 8×8×8 k-mesh, 2,940-point k-mesh for the density of states, spin-polarised): 1.9 min on 16 vCPUs (AMD EPYC)."]}}